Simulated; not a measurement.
{"property": "local vibrational modes of a defect", "host": "zinc-blende GaAs", "formula": "GaAs", "defect": "F on a site of As", "symbol": "F_As", "charge": "0", "space_group_of_the_host": "F-43m", "series": ["Local modes of an atom on a site of As in zinc-blende GaAs", "Local modes of F_As in zinc-blende GaAs, by charge", "Local modes of F_As(0) across hosts"], "method": "Every value is calculated by DFT, and not measured, in the plane-wave PAW program VASP 6.6.1, and is in the meta-GGA r²SCAN unless it's under another method's name. The cell has 64 sites, on the lattice of r²SCAN in our DFT code, with a shifted 2×2×2 k-mesh, a cutoff of 500 eV and the PAW files As_GW, F_GW_new and Ga_d_GW. Each run began with a rough one in PBEsol. The form and spin that it starts from were the lowest at this charge in HSE06, in a search of many sites, shapes and spins in our DFT code, in which this charge is stable for some Fermi levels. That leaves out states whose carrier spreads into the host's bands. Such a search misses a lower form in about 4% of cases. r²SCAN relaxed that start, and moved the light atom (F#1) by ±0.02 Å along three axes. The other force constants began as the perfect supercell's in r²SCAN, with guessed springs for new bonds. Those that a local mode needs were then calculated, by further moves along it, until at least 95% of it lay along calculated moves. That analysis is by our own code. To compare methods, r²SCAN, the screened hybrid HSE06 and the GGAs PBEsol and RPBE were each set to relax the defect in a cell of 64 sites with one k-point, and to move one light atom there along its stiffest axis. All keep that one lattice. Each method's own would change its values. There is no dispersion term, spin–orbit coupling, temperature or zero-point expansion of the lattice.", "lab_check": "For modes of heavier atoms, r²SCAN passed a check against 45 measured lines in semiconductors, with none in an oxide. It found no mode for one. Its harmonic values of the rest were 2.0% off on average and 9% at worst, and its changes between defects in one host were 8% off, with the right sign in 269 of the 270 that were over 3%. HSE06 was about 2% off, and PBEsol and RPBE 3 to 4% too low. Over both H and heavier atoms, 45 isotope shifts were 4.6% off. Most of the measured lines were read in abstracts, reviews and tables, and no mode in a gap of the host's bands was among them.", "known_error": "No larger cell was tried in this host. In silicon, a cell of this size with this k-mesh mostly gave wavenumbers up to 3% lower than one of 216 sites, and another structure for H beside Pt or Ag. Harder PAW files at 950 eV changed 115 defects' modes by 0.5% on average and 7% at most. Moving every atom changed three defects' by at most 0.2%. A mode near a band's edge can count as local in one cell and not in another, and one can be missed if it's weakly localised, above all in a gap, or if it lies mostly on a displaced neighbour. Under 1,000 cm⁻¹ HSE06's values, which come from its forces, are now and then rough. ", "definitions": "A local mode here lies outside the perfect crystal's phonon bands (over 1% above their top, or in a gap and 2.5% clear of them), and has at least 30% of its kinetic energy on the light atoms and their neighbours. The defect's other atoms may have modes of their own, which are given apart, and only where they were calculated and lie over 2% above the bands. The point group is that of the atoms within about 3 Å of the defect, to 0.05 Å. Modes that it makes degenerate are given as one, at their mean, since the cell's shape and its k-points can split them, and can lower the point group too. Wavenumbers are harmonic unless they're called anharmonic, and are for each element's commonest isotope. Whether a mode shows in infrared absorption or Raman scattering isn't calculated. A light atom's force constants and own wavenumbers are with every other atom held, along its three principal axes, and aren't lines of a spectrum. Its quartiles are those of the wavenumbers among which its kinetic energy along that axis is shared once all atoms move. Inside the host's bands these are rough, since they rest mostly on the perfect crystal's force constants, and are no sharp lines. A small v is a vacancy.", "structure_in_r²SCAN": {"shape": "One F lies between the sites, with 2 Ga at 2.04 Å. A 4-fold site of As is empty, 1.18 Å from the F. Of the host's other atoms, these have drawn together: Ga–Ga from 4.01 to 2.82 Å.", "point_group": "C2v", "atoms_Å": {"F#1": "0.000 0.000 0.000", "Ga#2": "-1.400 0.467 1.401", "Ga#3": "1.402 0.468 -1.401", "Ga#4": "-0.998 -2.681 -0.997"}, "largest_force_left_eV/Å": 0.007}, "electrons_in_r²SCAN": {"net_spin_μB": 0, "least_gap_within_one_spin_at_the_k_point_eV": 1.2, "energies_of_other_net_spins_above_it_unrelaxed_with_64_sites_and_one_k_point_eV": {"2 μB": 1.13}}, "top_of_the_host's_phonon_bands_in_r²SCAN": "285 cm⁻¹, from the force constants of a perfect cell of 216 sites. Those lack the long-range field of the longest longitudinal optical waves, which may lie higher, or in a gap. Without that field a gap among the optical bands can also close, and a mode in it then isn't listed.", "local_modes": "In r²SCAN none was found about F#1, whose motion is shared among the host's own modes, or only weakly localised.", "light_atoms_in_r²SCAN": [{"atom": "F#1", "neighbours_Å": {"Ga#2": 2.035, "Ga#3": 2.036}, "angle_between_them_°": 153, "principal_axes": [{"axis": "-0.71 0.01 0.71", "force_constant_eV/Å²": 4.8, "own_wavenumber_cm⁻¹": 262, "quartiles_cm⁻¹": [250, 290, 290]}, {"axis": "0.00 -1.00 0.01", "force_constant_eV/Å²": 2.56, "own_wavenumber_cm⁻¹": 191, "quartiles_cm⁻¹": [180, 210, 210]}, {"axis": "0.71 0.00 0.71", "force_constant_eV/Å²": 1.45, "own_wavenumber_cm⁻¹": 144, "quartiles_cm⁻¹": [140, 140, 140]}]}], "own_wavenumber_of_F#1_along_its_stiffest_axis": {"by_method_with_64_sites_and_one_k_point_cm⁻¹": {"r²SCAN": 260, "HSE06": 244, "PBEsol": 239, "RPBE": 235}, "methods'_range_as_%_of_their_mean": 10.6}, "bonds_by_method_with_64_sites_and_one_k_point_Å": {"mean from F#1 to Ga#2 and Ga#3": {"r²SCAN": 2.037, "HSE06": 2.039, "PBEsol": 2.045, "RPBE": 2.08}}, "host_crystal": {"primitive_cell_Å": ["2.8340 -2.8341 0.0000", "-2.8340 0.0000 -2.8340", "2.8340 2.8341 0.0000"], "supercell_matrices": {"64 sites": [[2, 4, 2], [2, 0, 2], [2, 0, -2]]}}, "run_times": ["r²SCAN relaxation, force constants and local modes, in VASP, in the small cell, on a 2×2×2 k-mesh (64 atoms): 2,145 s on 32 vCPUs (AMD EPYC).", "r²SCAN relaxation and displacements, in VASP, in the small cell (64 atoms): 1,390 s on 16 vCPUs (AMD EPYC).", "HSE06 relaxation and displacements, in VASP, in the small cell (64 atoms): 1,147 s on 32 vCPUs (Intel Xeon).", "PBEsol relaxation and displacements, in VASP, in the small cell (64 atoms): 422 s on 16 vCPUs (AMD EPYC).", "RPBE relaxation and displacements, in VASP, in the small cell (64 atoms): 369 s on 16 vCPUs (AMD EPYC).", "r²SCAN single point at another spin, in VASP, in the small cell (64 atoms): 132 s on 32 vCPUs (Intel Xeon)."]}